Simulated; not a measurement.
{"film": "amorphous Ga₂O₃", "defect": "one H in an oxygen vacancy", "series": "Single H atoms in oxygen vacancies in amorphous Ga₂O₃, from site to site", "method": "Plane-wave PAW DFT in our DFT code, at the one k-point (¼, ¼, ¼) and at the film's own fixed lattice. r²SCAN found the structures, with the middle of a smooth cutoff at 330 eV in the searches and then at 540 eV. HSE06, DD-PBE0 and HISS are single points at those structures, at 510 eV. DD-PBE0 has 1/ε∞ = 0.307 of exact exchange, by the film's calculated ε∞, and HISS is a double range-separated hybrid. An even number of electrons was relaxed without spin, and then tested for a lower magnetic state in r²SCAN, but in the hybrids only at saddles with a narrow gap. \"HSE06, relaxed\" is no single point, but has each structure converged again in HSE06. At each charge DFT relaxed starting structures about the site, and for a full shell that stayed there a learned potential proposed more. The lowest form at the site was taken, which needn't be the lowest in the cell. Where hops were searched, it then settled, step by step, into any lower minimum that it reaches with its electrons kept, either over less than 0.2 eV or, if that minimum is no hop away, by a way no higher than its lowest hop. Values are for the settled form unless they say otherwise. Only forms with the H on metal were searched, and a hydroxyl beside trapped electrons may lie lower. Further electrons count as the defect's if a metal within 4.2 Å of the H has a good share of them, so their trap may be a new bond beside it. Some starts at −1 moved metals or an O by 1 to 3 Å to make room for one, and how fast such a form arises is unknown. The learned potential followed up only the first round of those starts, and only where that gave a new or lower form. A hop moves an O or H by over 1.5 Å to another site, or changes what an H is bonded to. It keeps any trapped electrons at every minimum and saddle on its way, and in r²SCAN has a barrier back of at least 0.15 eV. Its barrier is r²SCAN's highest saddle over the start, with no zero-point energy or correction for images. Where it has several, those within 0.1 eV of that one were tested too, and some lower ones, as where its prefactor is large. Its rate adds the waiting time over any of them that lengthens the wait by a quarter or more in some method. An untested one may still be the slowest. A rate is along that one way, and counts no time in any minimum but the start. A hop's end may fall further. A single hop may be undone, so these aren't the activation energies of diffusion. Climbing-image nudged elastic bands (NEBs) ran towards the likeliest neighbouring minima. A saddle was sought at each hump, and any that converged was relaxed down both sides, until saddles, or NEBs with no hump, joined the two ends, or a few rounds had run. The lowest hops found are given, with each sort of end in turn. Rates are from harmonic transition-state theory with quantum modes and no thermal expansion, times Skodje and Truhlar's tunnelling factor for a parabolic barrier. A prefactor is one saddle's rate divided by exp(−barrier/kT), so it includes the zero-point energy, which the barrier leaves out. Every method's rate has r²SCAN's prefactor, in which any other mode within 15 cm⁻¹ of zero counts as 15. The modes are the whole cell's, at the lower cutoff. Structures and charges are r²SCAN's. In, Ga and Zn count as bonded to O within 2.65, 2.35 and 2.5 Å, and to H within 2.45, 2.2 and 2.25. A bond to O is broken or made if it passes that by 0.15 Å on both sides. Coordinates are in Å from the O, the vacant site, the H or the middle of two H.", "film's_making": "The film is modelled by 8 cubic, periodic and stoichiometric cells of 180 atoms, with no surface and no hydrogen of their own. A learned potential cooled each from a melt, at 10 K/ps from 1,900 to 700 K, at no pressure. r²SCAN relaxed the cells to zero pressure, though a cube keeps a shear stress of about 1 GPa, and aged them: it put a vacancy (neutral, and +2) or a proton at each O, or a hydride beside each metal atom, relaxed, undid that and relaxed again, and kept any form that was over 0.04 eV lower with no O–O or metal–metal bond. A wider search can still find lower ones. A sputtered or ALD film isn't made so, and its structure may differ.", "known_errors": "At 34 sites r²SCAN's search was repeated with twice the effort and another seed. Of their 50 lowest barriers, 37 stayed within 0.05 eV. The rest moved by a median of 24%, and three several-fold, mostly as the defect began in another form. At the full cutoff and with opposite finite differences, 12 hops' r²SCAN prefactors moved by 0.08 of a decade (root mean square; 20%), but the harmonic approximation itself wasn't tested. Converged again in cells eight times as large, in r²SCAN at the lower cutoff, 61 barriers moved by 0.10 eV (root mean square; 12% of their mean), and most where the defect rearranges the film widely. Nine more had saddles whose filled level lay over r²SCAN's conduction edge or within 0.3 eV of it, and at least four of those ionised. Even with their electrons kept at the defect, the nine fell by 25% on average (17% in HSE06 at those structures), and two by over 75%. At the same structures, 31 r²SCAN barriers differed in VASP by 0.05 eV (root mean square; 6%). Against the RPA at the same structures, 36 barriers of defects with H were on average 12% lower in r²SCAN, and 7 to 8% in HSE06 and DD-PBE0, while HISS's scattered by 12%. For 24 of bare vacancies, the root mean square difference was 5% in HSE06 and DD-PBE0, 10% in r²SCAN and 14% in HISS.", "lab_check": "We found no measured barrier or rate that is known to be this defect's, so these values are unchecked. Models of films' anneals and transistors' drift that were built on like calculations have missed their tests against measurements.", "cell": {"atoms": "Ga72 O108", "side_Å": 12.96, "film's_density_g/cm³": 5.26}, "site": "cell 8, site 156 (Ga3), an O that was chosen at random, apart from its cell's others", "charges": [{"charge": "+1", "start": {"vacant_O_site_in_the_perfect_film": {"its_metals_(and_how_many_O_each_has)": "Ga at 1.90 Å (4 O), Ga at 1.90 Å (4 O), Ga at 1.98 Å (5 O)", "Bader_charge_e": -1.35, "electron's_potential_energy_over_the_mean_at_O_eV": -0.13}, "hydrogen_is": "H on metal", "hydrogen": [{"nearest_O_Å": 2.546, "its_metals": "Ga at 1.58 Å (3 O)", "Bader_charge_e": -0.44}]}, "search": "36 relaxations at neighbouring places, 23 NEBs and 20 saddles", "hops": [{"hop": "from H on metal to a hydroxyl", "saddles_on_the_way": 1, "H_moves_Å": [2.92], "film's_change": {"furthest_move": "Ga by 1.16 Å", "move_over_0.5_Å": "1 Ga and 1 O", "bonds_broken": "4 Ga–O", "bonds_made": "2 Ga–O"}, "saddle": {"its_unstable_mode_moves_most": "Ga", "hydrogen": [{"nearest_O_Å": 0.991, "next_O_Å": 2.51, "between_those_O_Å": 3.36, "nearest_O's_metals": "Ga at 1.94 Å (4 O), Ga at 2.03 Å (4 O), Ga at 2.18 Å (5 O)", "Bader_charge_e": 0.55}], "atoms_within_3.5_Å_of_the_moving_H_xyz": "H 0.00 0.00 0.00; O 0.43 -0.53 -0.72; Ga -1.44 -0.04 1.65; Ga 0.89 -1.96 0.50; Ga -1.02 -0.87 -2.10; O -1.98 1.44 0.55; Ga 1.42 0.96 -1.97; O 0.36 1.98 2.13; O 1.24 2.52 -1.03; O 0.13 0.15 -3.06; Ga 0.74 3.01 0.68; O -0.47 -3.20 0.34; O -2.61 -0.05 -1.95; O -2.72 -1.52 1.49; O 2.55 -2.04 1.26", "imaginary_wavenumber_cm⁻¹": 116}, "end": {"hydrogen_is": "a hydroxyl", "hydrogen": [{"nearest_O_Å": 0.97, "next_O_Å": 2.23, "between_those_O_Å": 2.95, "nearest_O's_metals": "Ga at 1.93 Å (5 O), Ga at 1.96 Å (3 O)", "Bader_charge_e": 0.59}], "trapped_electrons": {"of_the_highest_filled_level": "Ga with 3 O has 19% (and gains 0.66 e), Ga with 3 O has 17% (and gains 0.58 e)", "closest_of_those_metals": "Ga–Ga at 2.49 Å, against 3.22 in the perfect film"}}, "end_over_the_start_eV": {"r²SCAN": 0.42, "HSE06": 0.35, "DD-PBE0": 0.35, "HISS": 0.38, "HSE06, relaxed": 0.35}, "barrier_eV": {"r²SCAN": 1.85, "HSE06": 1.84, "DD-PBE0": 1.91, "HISS": 2.15, "HSE06, relaxed": 1.84}, "barrier's_range_across_methods": {"eV": 0.32, "percent_of_their_mean": 17}, "zero-point_change_eV": 0.05, "rates": {"100 °C": {"prefactor_THz": 3.6, "log10_of_the_rate_per_second": {"r²SCAN": -12.5, "HSE06": -12.2, "DD-PBE0": -13.2, "HISS": -16.5, "HSE06, relaxed": -12.2}, "range_in_decades": 4.3, "H's_rate_over_D's": 0.5}, "250 °C": {"prefactor_THz": 7.2, "log10_of_the_rate_per_second": {"r²SCAN": -5.0, "HSE06": -4.8, "DD-PBE0": -5.5, "HISS": -7.9, "HSE06, relaxed": -4.8}, "range_in_decades": 3.1, "H's_rate_over_D's": 0.6}, "400 °C": {"prefactor_THz": 11.0, "log10_of_the_rate_per_second": {"r²SCAN": -0.9, "HSE06": -0.7, "DD-PBE0": -1.3, "HISS": -3.1, "HSE06, relaxed": -0.7}, "range_in_decades": 2.4, "H's_rate_over_D's": 0.7}}}, {"hop": "H moves among the metals", "saddles_on_the_way": 1, "H_moves_Å": [3.22], "film's_change": {"furthest_move": "O by 2.00 Å", "move_over_0.5_Å": "4 O and 2 Ga", "bonds_broken": "5 Ga–O", "bonds_made": "5 Ga–O"}, "saddle": {"its_unstable_mode_moves_most": "H", "hydrogen": [{"nearest_O_Å": 2.29, "its_metals": "Ga at 1.59 Å (4 O)", "Bader_charge_e": -0.44}], "atoms_within_3.5_Å_of_the_moving_H_xyz": "H 0.00 0.00 0.00; Ga 0.34 -1.17 -1.03; Ga 0.01 1.91 -1.22; O -0.42 0.44 -2.21; O 1.51 -1.73 0.43; O -0.93 0.30 2.13; O 0.00 2.46 0.45; Ga 0.39 1.69 2.15; Ga -2.51 -0.18 1.13; Ga 2.65 -0.47 1.22; O -0.77 -2.66 -1.30; O -1.75 -2.04 1.51; O 1.68 0.28 2.61; O 1.75 -1.37 -2.23; Ga -0.54 -1.38 2.79; O -3.08 -0.62 -0.66; Ga -2.29 0.18 -2.24", "imaginary_wavenumber_cm⁻¹": 227}, "end": {"hydrogen_is": "H on metal", "hydrogen": [{"nearest_O_Å": 2.432, "its_metals": "Ga at 1.65 Å (3 O), Ga at 1.86 Å (5 O)", "Bader_charge_e": -0.45}]}, "end_over_the_start_eV": {"r²SCAN": 0.74, "HSE06": 0.88, "DD-PBE0": 0.96, "HISS": 1.06, "HSE06, relaxed": 0.89}, "barrier_eV": {"r²SCAN": 2.01, "HSE06": 2.05, "DD-PBE0": 2.1, "HISS": 2.2, "HSE06, relaxed": 2.06}, "barrier's_range_across_methods": {"eV": 0.19, "percent_of_their_mean": 9}, "zero-point_change_eV": -0.04, "rates": {"100 °C": {"prefactor_THz": 92.0, "log10_of_the_rate_per_second": {"r²SCAN": -13.2, "HSE06": -13.8, "DD-PBE0": -14.4, "HISS": -15.7, "HSE06, relaxed": -13.8}, "range_in_decades": 2.6, "H's_rate_over_D's": 1.2}, "250 °C": {"prefactor_THz": 89.0, "log10_of_the_rate_per_second": {"r²SCAN": -5.4, "HSE06": -5.8, "DD-PBE0": -6.3, "HISS": -7.2, "HSE06, relaxed": -5.9}, "range_in_decades": 1.8, "H's_rate_over_D's": 1.2}, "400 °C": {"prefactor_THz": 88.0, "log10_of_the_rate_per_second": {"r²SCAN": -1.1, "HSE06": -1.4, "DD-PBE0": -1.8, "HISS": -2.5, "HSE06, relaxed": -1.4}, "range_in_decades": 1.4, "H's_rate_over_D's": 1.2}}}, {"hop": "from H on metal to a hydroxyl", "saddles_on_the_way": 1, "H_moves_Å": [2.47], "film's_change": {"furthest_move": "Ga by 1.35 Å", "move_over_0.5_Å": "2 Ga and 5 O", "bonds_broken": "4 Ga–O", "bonds_made": "3 Ga–O"}, "saddle": {"its_unstable_mode_moves_most": "H", "hydrogen": [{"nearest_O_Å": 1.377, "next_O_Å": 2.46, "between_those_O_Å": 2.77, "nearest_O's_metals": "Ga at 1.83 Å (4 O), Ga at 1.87 Å (4 O)", "its_metals": "Ga at 1.76 Å (3 O), Ga at 1.88 Å (3 O)", "Bader_charge_e": -0.11}], "atoms_within_3.5_Å_of_the_moving_H_xyz": "H 0.00 0.00 0.00; O -0.85 -1.02 0.37; Ga 1.15 0.61 1.18; Ga 0.83 0.61 -1.57; Ga -1.74 -0.80 -1.26; O -0.21 -0.78 -2.32; O 1.99 -0.96 1.44; O 0.00 1.01 2.59; Ga -0.34 -2.54 1.25; O -2.51 0.89 -1.36; O 2.69 0.62 -1.55; O -0.15 1.89 -2.57; Ga -1.50 2.50 -1.32; O 2.38 1.94 1.00; O 2.08 -2.36 -1.19; Ga -1.34 2.31 2.10; O -1.60 3.03 0.39; O -2.65 0.91 2.03", "imaginary_wavenumber_cm⁻¹": 1145}, "end": {"hydrogen_is": "a hydroxyl", "hydrogen": [{"nearest_O_Å": 0.978, "next_O_Å": 2.51, "between_those_O_Å": 3.12, "nearest_O's_metals": "Ga at 1.87 Å (4 O), Ga at 1.96 Å (4 O)", "Bader_charge_e": 0.51}], "trapped_electrons": {"of_the_highest_filled_level": "Ga with 3 O has 19% (and gains 0.70 e), Ga with 3 O has 14% (and gains 0.58 e)", "closest_of_those_metals": "Ga–Ga at 2.54 Å, against 3.12 in the perfect film"}}, "end_over_the_start_eV": {"r²SCAN": 1.42, "HSE06": 1.4, "DD-PBE0": 1.45, "HISS": 1.61}, "barrier_eV": {"r²SCAN": 2.05, "HSE06": 2.08, "DD-PBE0": 2.14, "HISS": 2.29, "HSE06, relaxed": 2.08}, "barrier's_range_across_methods": {"eV": 0.24, "percent_of_their_mean": 11}, "zero-point_change_eV": -0.04, "rates": {"100 °C": {"prefactor_THz": 200.0, "log10_of_the_rate_per_second": {"r²SCAN": -13.3, "HSE06": -13.8, "DD-PBE0": -14.5, "HISS": -16.6, "HSE06, relaxed": -13.7}, "range_in_decades": 3.2, "H's_rate_over_D's": 2.9}, "250 °C": {"prefactor_THz": 99.0, "log10_of_the_rate_per_second": {"r²SCAN": -5.7, "HSE06": -6.1, "DD-PBE0": -6.6, "HISS": -8.0, "HSE06, relaxed": -6.0}, "range_in_decades": 2.3, "H's_rate_over_D's": 1.9}, "400 °C": {"prefactor_THz": 75.0, "log10_of_the_rate_per_second": {"r²SCAN": -1.4, "HSE06": -1.7, "DD-PBE0": -2.1, "HISS": -3.2, "HSE06, relaxed": -1.7}, "range_in_decades": 1.8, "H's_rate_over_D's": 1.7}}, "notes": ["At the end, relaxing in HSE06 led to another structure, with a move of 1.5 Å, so that has no value."]}]}], "note_on_the_runs": "A run of rough relaxations has up to four, with the time of all and the steps of the longest.", "run_times": ["rough r²SCAN relaxations of a search, in our DFT code, 9 runs (180 atoms): 369 to 788 s each on 8 vCPUs (AMD EPYC).", "rough r²SCAN bands, with their saddles and descents, in our DFT code, 23 runs (180 atoms): 148 to 2,409 s each on 8 vCPUs (AMD EPYC).", "r²SCAN saddle search and single point, in our DFT code, 3 runs (180 atoms): 356 to 390 s each on 8 vCPUs (AMD EPYC).", "single points in HSE06, DD-PBE0, HISS, with the search for lower states, in our DFT code, 6 runs (180 atoms): 37 to 53 s each on one H200.", "HSE06 saddle search and single point, in our DFT code, 3 runs (180 atoms): 26 to 35 s each on one H200.", "r²SCAN relaxation and single point, in our DFT code, 3 runs (180 atoms): 182 to 387 s each on 8 vCPUs (AMD EPYC).", "HSE06 relaxation and single point, in our DFT code, 3 runs (180 atoms): 24 to 36 s each on one H200.", "the whole cell's rough r²SCAN force constants, by finite differences, in our DFT code, 4 runs (180 atoms): 187 to 205 s each on one H200."]}